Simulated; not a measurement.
{"series": "Adsorption of compounds of C on hydroxylated monoclinic HfO₂(-111), with 2.3 terminal OH and 2.3 bridging OH per nm²", "what_changes": "the ligands", "about": "These values are gathered from the members' own records, and the series may have further members that aren't given here. A pair of members is compared in the methods that have both. The methods disagree on it if two put it in opposite orders, each by more than any stated margin, and it's otherwise too close to tell if one is within that margin. Signs are counted likewise. A percentage is null where the mean size is within the margin. Agreement between methods doesn't show that they're right.", "quantities": [{"quantity": "adsorption energy, in eV", "methods_and_checks": ["Plane-wave PAW DFT, with one adsorbate in a periodic slab's cell. A learned potential proposed the poses, r²SCAN+rVV10 relaxed the best, and the other functionals took its lowest structure, which they relaxed again on metals and left as it was elsewhere, so another form may be lower in them. Each value is for the lowest structure found in which the adsorbate stays whole, counted from the clean slab and the free adsorbate, and is negative for binding. A member that reacted in every start, or in effect in its lowest structure, is missing. Reactions weren't searched for and no barrier was calculated, so a member with no remark on a lower product may be only metastable too. Members can also differ in their cell, as each one's coverage shows, and unlike surfaces in their slab's thickness and in how fully they're ended."], "members": [{"member": "CH4", "note": "0.8 per nm²; C partly bonded to the surface's Hf at 3.14 Å; its class is unchecked against measurements", "r²SCAN+rVV10": -0.3, "rev-vdW-DF2": -0.21, "RPBE-D3": -0.25, "HSE06-D3": -0.31, "ωB97M-V": -0.31}, {"member": "CH3F", "note": "0.8 per nm²; F bonded to the surface's Hf at 2.33 Å; its class is unchecked against measurements", "r²SCAN+rVV10": -0.81, "rev-vdW-DF2": -0.64, "RPBE-D3": -0.53, "HSE06-D3": -0.7, "ωB97M-V": -0.82}, {"member": "CH2F2", "note": "0.8 per nm²; F bonded to the surface's Hf at 2.37 Å; its class is unchecked against measurements", "r²SCAN+rVV10": -0.77, "rev-vdW-DF2": -0.6, "RPBE-D3": -0.49, "HSE06-D3": -0.65, "ωB97M-V": -0.78}, {"member": "CHF3", "note": "0.8 per nm²; F bonded to the surface's Hf at 2.45 Å; its class is unchecked against measurements", "r²SCAN+rVV10": -0.68, "rev-vdW-DF2": -0.51, "RPBE-D3": -0.41, "HSE06-D3": -0.56, "ωB97M-V": -0.68}, {"member": "CF4", "note": "0.8 per nm²; F bonded to the surface's Hf at 2.60 Å; its class is unchecked against measurements", "r²SCAN+rVV10": -0.42, "rev-vdW-DF2": -0.24, "RPBE-D3": -0.12, "HSE06-D3": -0.27, "ωB97M-V": -0.4}], "agreement": {"margin": 0.05, "all methods": {"on_each_member's_sign": {"agree": 5, "disagree": 0}, "on_each_pair's_order": {"agree": 8, "disagree": 1, "too_close_to_tell": 1}}, "rev-vdW-DF2 against r²SCAN+rVV10": {"on_each_member's_sign": {"agree": 5, "disagree": 0}, "on_each_pair's_order": {"agree": 8, "disagree": 0, "too_close_to_tell": 2}, "mean_difference": 0.156, "mean_absolute_difference_as_percent_of_the_mean_size": 26.2, "mean_absolute_difference_in_changes_between_members_as_percent_of_their_mean_size": 13.1}, "RPBE-D3 against r²SCAN+rVV10": {"on_each_member's_sign": {"agree": 5, "disagree": 0}, "on_each_pair's_order": {"agree": 8, "disagree": 1, "too_close_to_tell": 1}, "mean_difference": 0.236, "mean_absolute_difference_as_percent_of_the_mean_size": 39.6, "mean_absolute_difference_in_changes_between_members_as_percent_of_their_mean_size": 37.2}, "HSE06-D3 against r²SCAN+rVV10": {"on_each_member's_sign": {"agree": 5, "disagree": 0}, "on_each_pair's_order": {"agree": 8, "disagree": 0, "too_close_to_tell": 2}, "mean_difference": 0.098, "mean_absolute_difference_as_percent_of_the_mean_size": 17.1, "mean_absolute_difference_in_changes_between_members_as_percent_of_their_mean_size": 24.1}, "ωB97M-V against r²SCAN+rVV10": {"on_each_member's_sign": {"agree": 5, "disagree": 0}, "on_each_pair's_order": {"agree": 9, "disagree": 0, "too_close_to_tell": 1}, "mean_difference": -0.002, "mean_absolute_difference_as_percent_of_the_mean_size": 1.7, "mean_absolute_difference_in_changes_between_members_as_percent_of_their_mean_size": 5.1}}}]}